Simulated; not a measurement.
{"material": "I4/mmm Y₂BiO₂(001) on Fd-3m MgRh₂O₄(100)", "family": "metals on semiconductors and insulators", "design": {"substrate": "MgRh2O4", "film": "Y2BiO2", "fit": 1}, "method": "One abrupt interface between two stoichiometric slabs in vacuum, at 0 K, with the film strained to the substrate. Indices are on the axes of each space group's standard setting. Each crystal was relaxed beforehand in r²SCAN+rVV10 in VASP. The learned potential PET-MAD ranked its faces and endings, and with D3 chose the arrangement, and but for magnetic metals and some other magnets set the film's thinning and inner displacements and each slab's far face, which DFT holds as they are. r²SCAN+rVV10 in our DFT code (PAW, 480 eV, dipole correction) relaxed up to 6 Å on each side of the interface, and the same atoms of each slab alone, for up to three pairs of endings. The values are those of the pair with the highest work of separation less the cost of its two cuts, which is the potential's less what the bare slabs gain in DFT. Band edges are those of the unstrained bulk crystals in HSE06, plus any spin–orbit shift from r²SCAN in VASP, lined up by the atoms' potentials in each slab's middle, and followed to the interface along any field there.", "check_against_measurements": {"summary": "The barriers were compared with published measurements on 249 pairs, whatever face was measured and with a pair's two barriers related by its measured gap, and were 0.45 eV off for electrons and 0.53 for holes (root mean square), with the largest misses on wide gaps. Their differences between two substrates under one metal beat predicting none, though for electrons only narrowly without the gaps of over 5 eV, but those between two metals on one substrate didn't: they were 0.44 eV off against 0.38, though 70% of those measured at 0.2 eV or more had the right sign. The works were compared with those of 62 pairs, mostly from liquid drops on ceramics or glass and then raised by 28% (the median by which the solid metals' calculated surface energies exceed their liquids' measured surface tensions), and were 0.76 J/m² too high on average, most of all on nitrides, SiC and diamond, and their differences were worse than predicting none (1.04 against 0.54 J/m²). The dipole is unchecked. Where two metals' barriers were calculated to differ by 0.65 eV or more, the measured difference was typically a third of that, so a ranking of metals is the calculation's, and may not hold in real contacts. The 25 electron barriers that were calculated at 0.6 eV or less, with 1.5 eV or more for holes, were 0.5 eV too low on average. About a fifth of the library was added after this comparison: most of its magnets, ordered alloys and semimetals, every crystal of over 24 atoms, and those with Pr, Nd or a noble gas. Eleven electron barriers with those metals, seven of them Cr's, were then 0.77 eV off, or 0.43 without Cr on BN, which was 2.2 eV too low. Three more were stopped unfinished.", "properties": {"electron barrier": {"bar": "missed, with an error in a change of substrate of 0.63 eV, against a bar of 0.40 and 1.31 for predicting no change", "least_change_taken_as_resolved": "0.65 eV"}, "hole barrier": {"bar": "missed, with an error in a change of substrate of 0.80 eV, against a bar of 0.40 and 1.71 for predicting no change", "least_change_taken_as_resolved": "0.8 eV"}}, "failed": {"a barrier's change between two metals on one substrate": "an error of 0.44 eV, against a bar of 0.40 and 0.38 for predicting no change", "work of separation": "an error in a change of 1.04 J/m², against a bar of 0.45 and 0.54 for predicting no change"}}, "warnings": ["Nothing tests how far the two crystals would react in time, or whether this interface could be grown. Other faces, endings or oxygen contents can give very different values."], "caution": "Some of these results are doubtful; see the notes after them.", "substrate": {"formula": "MgRh2O4", "space_group": "Fd-3m", "lattice_lengths_A": [8.526, 8.526, 8.526], "face": "(100)", "cells_in_the_ending": 1, "outer_planes_before_relaxing": "RhO₂, Mg at 1.1 Å, Rh₂O₄ at 2.2 Å (the cut goes through a plane of Rh₂O₄, and leaves it partly filled, with RhO₂)", "on_the_relaxed_bare_face": "each element's outermost atom lies at a depth of 0.0 Å for O, 0.3 Å for Rh and 1.4 Å for Mg", "hse06_gap_eV": 3.12, "r2scan_rvv10_gap_without_spin_orbit_coupling_eV": 1.57, "spin_orbit_coupling_included": true, "bare_ionisation_energy_eV": 6.65, "bare_electron_affinity_eV": 3.53}, "film": {"formula": "Y2BiO2", "space_group": "I4/mmm", "lattice_lengths_A": [3.855, 3.855, 13.401], "face": "(001)", "cells_in_the_ending": 1, "outer_planes_before_relaxing": "Y, O₂ at 1.1 Å, Y at 2.2 Å", "on_the_relaxed_bare_face": "each element's outermost atom lies at a depth of 0.0 Å for Y, 1.0 Å for O and 4.3 Å for Bi", "note": "The lattice lengths are the unstrained crystal's, and the bare levels the strained film's.", "bare_work_function_eV": 4.13}, "fit": "5 cells of Y₂BiO₂(001) on 2 of MgRh₂O₄(100), with [120] along [001], in 72.7 Å² and 204 atoms; the film is strained by −1.1% and −1.1% in the plane and +1.0% along its normal", "values": {"electron_barrier_eV": 1.8, "hole_barrier_eV": 1.32, "work_of_separation_J_per_m2": 3.63, "shortest_distance_across_A": 2.2, "interface_dipole_eV": -1.2}, "standard_errors": {"work_of_separation_J_per_m2": 0.01, "electron_barrier_eV": 0.39, "hole_barrier_eV": 0.39, "interface_dipole_eV": 0.4, "shortest_distance_across_A": 0.04}, "definitions": {"electron_barrier_eV": "The substrate's conduction edge less the Fermi level.", "hole_barrier_eV": "The Fermi level less the substrate's valence edge.", "work_of_separation_J_per_m2": "The energy to part the interface into two relaxed slabs, with the film still strained.", "shortest_distance_across_A": "The shortest distance between an atom of the substrate and one of the film.", "interface_dipole_eV": "How far joining raises the film's levels against the substrate's, from where a common vacuum level puts them.", "standard_errors": "Rough allowances for tied endings, a field in a slab, charge in r²SCAN's bands or a semimetal's gap on the k-mesh. They aren't statistical, and leave out the method's own error."}, "search": ["the learned potential PET-MAD, with D3's dispersion, relaxed 48 placings of 4 pairs of endings, and has a work of separation of 3.81 J/m² for this one", "MgRh₂O₄ ends, before relaxing and in one cell of its face, in RhO₂, Mg at 1.1 Å, Rh₂O₄ at 2.2 Å (the cut goes through a plane of Rh₂O₄, and leaves it partly filled, with RhO₂)", "Y₂BiO₂ ends, before relaxing and in one cell of its face, in Y, O₂ at 1.1 Å, Y at 2.2 Å"], "other_endings": ["in the same DFT with MgRh₂O₄ ending in another arrangement of the same planes, which ranks 0.13 J/m² behind: electron barrier 1.01 eV, hole barrier 2.10 eV, dipole −0.39 eV and work of separation 3.61 J/m², with a bare ionisation energy of 6.63 eV for MgRh₂O₄ and O–Rh nearest across (its joined cell's furthest atom, of Mg, moved 1.10 Å; less sure, for a field in a slab and states deep in a bare slab's gap)", "another pair of endings ties with the first, in this ranking or in the potential's alone, so its values could have come first"], "bonding": "shortest distance across 2.20 Å (Y–O, the film's atom first); contacts within 1.17 times their covalent radii and 0.7 Å of both atoms' shortest: Y–O 11.0 per nm² at 2.20–2.67 Å, Y–Rh 2.8 per nm² at 2.75–2.85 Å", "structure": {"cell_A": [[6.029, 6.029, 0.0], [-6.029, 6.029, 0.0], [0.0, 0.0, 50.4]], "symbols": "O O Rh Mg O O Rh Rh O O Mg O O Rh Rh O O Mg O O Rh Rh O O Mg O O Rh Rh O O Mg O O Rh Rh O O Mg O O Rh Rh O O Mg O O Rh Rh O O Mg O O Rh Rh O O Mg O O Rh Rh O O Mg O O Rh Rh O O Mg Rh O O O O Rh Mg O O Rh Rh O O Mg O O Rh Rh O O Mg O O Rh Rh O O Mg O O Rh Rh O O Mg O O Rh Rh O O Mg O O Rh Rh O O Mg O O Rh Rh O O Mg O O Rh Rh O O Mg O O Rh Rh O O Mg O O Rh Rh O O Mg Rh O O Bi Y O O Y Bi Y O O Y Bi Y O O Y Bi Y O O Y Bi Y O O Y Bi Y O O Y Bi Y O O Y Bi Y O O Y Bi Y O O Y Bi Y O O Y", "substrate_atoms": 154, "positions_from_the_learned_potential_A": [[1.21, 6.37, 6.81], [-1.57, 1.8, 7.48], [-3.37, 7.15, 7.52], [-0.24, 6.19, 8.1], [3.09, 4.24, 9.22], [-3.01, 7.59, 9.42], [1.59, 2.94, 9.27], [-1.47, 8.88, 9.23], [0.09, 7.59, 9.43], [0.01, 10.38, 9.22], [3.0, 5.82, 10.34], [-1.37, 9.09, 11.3], [1.38, 3.05, 11.31], [0.0, 4.54, 11.34], [0.02, 1.52, 11.41], [1.39, 6.03, 11.49], [4.65, 6.04, 11.47], [-3.0, 9.04, 12.44], [0.0, 1.39, 13.44], [0.0, 4.64, 13.44], [-1.51, 6.03, 13.52], [-4.52, 6.03, 13.52], [3.01, 4.64, 13.6], [-3.01, 7.42, 13.6], [-0.0, 3.01, 14.59], [-4.41, 6.03, 15.57], [-1.62, 6.03, 15.57], [-3.01, 7.54, 15.65], [3.01, 4.52, 15.65], [-1.62, 9.04, 15.73], [1.62, 3.01, 15.73], [0.0, 0.0, 16.72], [3.01, 4.41, 17.7], [-3.01, 7.65, 17.7], [1.51, 3.01, 17.78], [-1.51, 9.04, 17.78], [-0.0, 7.65, 17.86], [-0.0, 10.44, 17.86], [3.01, 6.03, 18.85], [-1.39, 9.04, 19.83], [1.39, 3.01, 19.83], [-0.0, 4.52, 19.91], [0.0, 1.51, 19.91], [1.39, 6.03, 20.0], [-1.39, 6.03, 20.0], [-3.01, 9.04, 20.98], [0.0, 1.39, 21.96], [0.0, 4.64, 21.96], [-1.51, 6.03, 22.05], [1.51, 6.03, 22.05], [3.01, 4.64, 22.13], [-3.01, 7.42, 22.13], [-0.0, 3.01, 23.11], [1.62, 6.03, 24.1], [4.41, 6.03, 24.1], [-3.01, 7.54, 24.18], [3.01, 4.52, 24.18], [-1.62, 9.04, 24.26], [1.62, 3.01, 24.26], [0.01, 6.05, 25.25], [3.02, 4.38, 26.22], [-3.04, 7.66, 26.23], [1.5, 3.01, 26.29], [-1.51, 9.03, 26.34], [-0.01, 7.67, 26.41], [-0.01, 10.37, 26.27], [3.14, 6.03, 27.3], [-1.36, 8.99, 28.49], [1.36, 2.99, 28.3], [0.02, 4.54, 28.4], [0.02, 1.43, 28.41], [1.39, 5.99, 28.32], [4.74, 5.96, 28.36], [2.89, 3.15, 29.48], [2.38, 6.71, 29.86], [2.99, 4.79, 30.6], [-3.81, 7.85, 30.79], [-4.82, 6.37, 6.81], [-1.57, 7.83, 7.48], [2.66, 7.15, 7.52], [5.79, 6.19, 8.1], [-2.93, 4.24, 9.22], [3.02, 7.59, 9.42], [1.59, 8.97, 9.27], [-1.47, 2.85, 9.23], [0.09, 1.56, 9.43], [0.01, 4.35, 9.22], [-3.03, 5.82, 10.34], [-1.37, 3.06, 11.3], [1.38, 9.08, 11.31], [0.0, 10.57, 11.34], [0.02, 7.55, 11.41], [-4.64, 6.03, 11.49], [-1.38, 6.04, 11.47], [-3.0, 3.01, 12.44], [0.0, 7.42, 13.44], [0.0, 10.67, 13.44], [4.52, 6.03, 13.52], [1.51, 6.03, 13.52], [-3.01, 4.64, 13.6], [3.01, 7.42, 13.6], [-0.0, 9.04, 14.59], [1.62, 6.03, 15.57], [4.41, 6.03, 15.57], [3.01, 7.54, 15.65], [-3.01, 4.52, 15.65], [-1.62, 3.01, 15.73], [1.62, 9.04, 15.73], [0.0, 6.03, 16.72], [-3.01, 4.41, 17.7], [3.01, 7.65, 17.7], [1.51, 9.04, 17.78], [-1.51, 3.01, 17.78], [-0.0, 1.62, 17.86], [-0.0, 4.41, 17.86], [-3.01, 6.03, 18.85], [-1.39, 3.01, 19.83], [1.39, 9.04, 19.83], [-0.0, 10.55, 19.91], [-0.0, 7.54, 19.91], [-4.64, 6.03, 20.0], [4.64, 6.03, 20.0], [3.01, 9.04, 20.98], [0.0, 7.42, 21.96], [0.0, 10.67, 21.96], [4.52, 6.03, 22.05], [-4.52, 6.03, 22.05], [-3.01, 4.64, 22.13], [3.01, 7.42, 22.13], [-0.0, 9.04, 23.11], [-4.41, 6.03, 24.1], [-1.62, 6.03, 24.1], [3.01, 7.54, 24.18], [-3.01, 4.52, 24.18], [-1.62, 3.01, 24.26], [1.62, 9.04, 24.26], [-0.0, 12.03, 25.23], [-3.02, 4.41, 26.24], [3.04, 7.67, 26.21], [1.52, 9.04, 26.32], [-1.5, 3.02, 26.29], [-0.02, 1.67, 26.23], [0.01, 4.4, 26.41], [-2.9, 6.06, 27.35], [-1.32, 3.01, 28.32], [1.49, 9.02, 28.41], [0.03, 10.53, 28.5], [0.09, 7.48, 28.47], [-4.72, 5.99, 28.27], [-1.32, 6.05, 28.5], [-2.84, 3.32, 29.43], [-4.66, 6.02, 30.16], [-3.12, 4.74, 30.78], [3.68, 7.97, 30.84], [3.72, 6.76, 43.59], [2.52, 9.17, 41.13], [-1.7, 2.54, 39.98], [1.92, 7.36, 39.98], [3.73, 6.75, 38.89], [2.53, 9.16, 36.66], [3.78, 6.78, 34.45], [1.92, 7.36, 33.42], [-1.6, 2.58, 33.45], [2.62, 9.19, 32.35], [-4.72, 5.55, 43.59], [0.11, 1.93, 41.13], [-4.11, 7.36, 39.98], [5.54, 6.15, 39.98], [-4.71, 5.55, 38.89], [0.12, 1.93, 36.66], [-4.85, 5.51, 34.39], [5.48, 6.17, 33.09], [-4.22, 7.28, 33.36], [0.06, 1.92, 31.98], [2.52, 3.14, 43.59], [1.32, 5.55, 41.13], [3.13, 4.95, 39.98], [0.72, 3.74, 39.98], [2.52, 3.14, 38.89], [1.32, 5.55, 36.66], [2.5, 3.08, 34.3], [0.76, 3.73, 33.08], [3.18, 4.96, 33.41], [1.49, 5.59, 32.17], [0.11, 7.96, 43.59], [-1.09, 10.37, 41.13], [0.72, 9.77, 39.98], [-1.7, 8.56, 39.98], [0.11, 7.96, 38.89], [-1.09, 10.37, 36.66], [-0.02, 7.98, 34.23], [-1.78, 8.56, 33.02], [0.62, 9.78, 33.15], [-1.23, 10.48, 31.97], [-1.1, 4.35, 43.59], [-2.3, 6.76, 41.13], [-0.49, 6.15, 39.98], [-2.9, 4.95, 39.98], [-1.1, 4.34, 38.89], [-2.29, 6.75, 36.66], [-0.97, 4.41, 34.38], [-2.91, 4.96, 33.57], [-0.5, 6.15, 33.06], [-2.5, 6.6, 32.1]], "relaxed_positions_A": [[1.21, 6.37, 6.81], [-1.57, 1.8, 7.48], [-3.37, 7.15, 7.52], [-0.24, 6.19, 8.1], [3.09, 4.24, 9.22], [-3.01, 7.59, 9.42], [1.59, 2.94, 9.27], [-1.47, 8.88, 9.23], [0.09, 7.59, 9.43], [0.01, 10.38, 9.22], [3.0, 5.82, 10.34], [-1.37, 9.09, 11.3], [1.38, 3.05, 11.31], [0.0, 4.54, 11.34], [0.02, 1.52, 11.41], [1.39, 6.03, 11.49], [4.65, 6.04, 11.47], [-3.0, 9.04, 12.44], [0.0, 1.39, 13.44], [0.0, 4.64, 13.44], [-1.51, 6.03, 13.52], [-4.52, 6.03, 13.52], [3.01, 4.64, 13.6], [-3.01, 7.42, 13.6], [0.0, 3.01, 14.59], [-4.41, 6.03, 15.57], [-1.62, 6.03, 15.57], [-3.01, 7.54, 15.65], [3.01, 4.52, 15.65], [-1.62, 9.04, 15.73], [1.62, 3.01, 15.73], [0.0, 0.0, 16.72], [3.01, 4.41, 17.7], [-3.01, 7.65, 17.7], [1.51, 3.01, 17.78], [-1.51, 9.04, 17.78], [0.0, 7.65, 17.86], [0.0, 10.44, 17.86], [3.01, 6.03, 18.85], [-1.39, 9.04, 19.83], [1.39, 3.01, 19.83], [0.0, 4.52, 19.91], [0.0, 1.51, 19.91], [1.39, 6.03, 20.0], [-1.39, 6.03, 20.0], [-3.01, 9.04, 20.98], [0.0, 1.39, 21.96], [0.0, 4.64, 21.96], [-1.51, 6.03, 22.05], [1.51, 6.03, 22.05], [3.01, 4.64, 22.13], [-3.01, 7.42, 22.13], [0.0, 3.01, 23.11], [1.62, 6.03, 24.1], [4.41, 6.03, 24.1], [-3.01, 7.54, 24.18], [3.01, 4.52, 24.18], [-1.62, 9.04, 24.26], [1.62, 3.01, 24.26], [0.0, 6.04, 25.26], [3.02, 4.36, 26.21], [-3.04, 7.65, 26.22], [1.49, 3.0, 26.29], [-1.5, 9.03, 26.35], [-0.0, 7.67, 26.43], [-0.01, 10.38, 26.31], [3.15, 6.01, 27.23], [-1.38, 8.99, 28.47], [1.37, 2.97, 28.3], [0.03, 4.54, 28.41], [-0.0, 1.41, 28.47], [1.4, 5.98, 28.28], [4.69, 5.97, 28.43], [2.88, 3.16, 29.48], [2.42, 6.69, 29.8], [2.97, 4.83, 30.6], [-3.79, 7.88, 30.8], [-4.82, 6.37, 6.81], [-1.57, 7.83, 7.48], [2.66, 7.15, 7.52], [5.79, 6.19, 8.1], [-2.93, 4.24, 9.22], [3.02, 7.59, 9.42], [1.59, 8.97, 9.27], [-1.47, 2.85, 9.23], [0.09, 1.56, 9.43], [0.01, 4.35, 9.22], [-3.03, 5.82, 10.34], [-1.37, 3.06, 11.3], [1.38, 9.08, 11.31], [0.0, 10.57, 11.34], [0.02, 7.55, 11.41], [-4.64, 6.03, 11.49], [-1.38, 6.04, 11.47], [-3.0, 3.01, 12.44], [0.0, 7.42, 13.44], [0.0, 10.67, 13.44], [4.52, 6.03, 13.52], [1.51, 6.03, 13.52], [-3.01, 4.64, 13.6], [3.01, 7.42, 13.6], [0.0, 9.04, 14.59], [1.62, 6.03, 15.57], [4.41, 6.03, 15.57], [3.01, 7.54, 15.65], [-3.01, 4.52, 15.65], [-1.62, 3.01, 15.73], [1.62, 9.04, 15.73], [0.0, 6.03, 16.72], [-3.01, 4.41, 17.7], [3.01, 7.65, 17.7], [1.51, 9.04, 17.78], [-1.51, 3.01, 17.78], [0.0, 1.62, 17.86], [0.0, 4.41, 17.86], [-3.01, 6.03, 18.85], [-1.39, 3.01, 19.83], [1.39, 9.04, 19.83], [0.0, 10.55, 19.91], [0.0, 7.54, 19.91], [-4.64, 6.03, 20.0], [4.64, 6.03, 20.0], [3.01, 9.04, 20.98], [0.0, 7.42, 21.96], [0.0, 10.67, 21.96], [4.52, 6.03, 22.05], [-4.52, 6.03, 22.05], [-3.01, 4.64, 22.13], [3.01, 7.42, 22.13], [0.0, 9.04, 23.11], [-4.41, 6.03, 24.1], [-1.62, 6.03, 24.1], [3.01, 7.54, 24.18], [-3.01, 4.52, 24.18], [-1.62, 3.01, 24.26], [1.62, 9.04, 24.26], [0.0, 12.03, 25.24], [-3.02, 4.41, 26.24], [3.04, 7.68, 26.21], [1.51, 9.04, 26.33], [-1.49, 3.02, 26.3], [-0.02, 1.65, 26.29], [0.01, 4.38, 26.4], [-2.94, 6.06, 27.35], [-1.33, 3.0, 28.32], [1.5, 9.04, 28.41], [0.0, 10.53, 28.58], [0.08, 7.46, 28.48], [-4.71, 5.98, 28.43], [-1.3, 6.03, 28.43], [-2.84, 3.39, 29.43], [-4.78, 6.01, 30.33], [-3.03, 4.78, 30.8], [3.63, 7.99, 30.83], [3.7, 6.79, 43.65], [2.5, 9.2, 41.2], [-1.72, 2.57, 40.05], [1.9, 7.39, 40.05], [3.71, 6.79, 38.95], [2.51, 9.2, 36.72], [3.78, 6.82, 34.42], [1.92, 7.39, 33.42], [-1.61, 2.62, 33.44], [2.6, 9.24, 32.34], [-4.74, 5.59, 43.65], [0.09, 1.97, 41.2], [-4.13, 7.39, 40.05], [5.52, 6.19, 40.05], [-4.73, 5.59, 38.95], [0.1, 1.97, 36.72], [-4.86, 5.55, 34.38], [5.47, 6.21, 33.07], [-4.24, 7.31, 33.35], [0.03, 1.98, 31.93], [2.5, 3.18, 43.65], [1.3, 5.59, 41.2], [3.11, 4.98, 40.05], [0.69, 3.78, 40.05], [2.5, 3.17, 38.95], [1.3, 5.58, 36.72], [2.49, 3.1, 34.26], [0.74, 3.78, 33.07], [3.16, 5.0, 33.41], [1.48, 5.63, 32.16], [0.08, 8.0, 43.65], [-1.12, 10.41, 41.2], [0.7, 9.81, 40.05], [-1.72, 8.6, 40.05], [0.09, 8.0, 38.95], [-1.11, 10.41, 36.72], [-0.02, 8.01, 34.22], [-1.79, 8.59, 33.03], [0.6, 9.82, 33.16], [-1.24, 10.5, 31.95], [-1.12, 4.38, 43.65], [-2.32, 6.79, 41.2], [-0.51, 6.19, 40.05], [-2.92, 4.98, 40.05], [-1.12, 4.38, 38.95], [-2.31, 6.79, 36.72], [-0.99, 4.44, 34.37], [-2.93, 4.99, 33.59], [-0.51, 6.18, 33.08], [-2.5, 6.63, 32.07]], "largest_force_eV_per_A": 0.062}, "notes_on_the_results": {"known_limit": "Against measurements of liquid metals on crystals with a gap, this method's works of separation did worse than predicting no change. They are those of ideal, clean faces, and can be many times the measured ones, above all on diamond, SiC and nitrides. Our DFT code often warns that a k-mesh, which is shifted off Γ, lacks the crystal's symmetry. For 107 bulk crystals with that warning, the HSE06 gaps were within 0.1 eV of VASP's. Its effect on the slabs is untested. ", "warnings": ["Alone, the slab of MgRh₂O₄ has states deep in its gap, as a face that isn't fully reconstructed does. Its bare levels, the dipole and the work may therefore be far from a real surface's, and so may the line-up where the crystals hardly bond.", "The joined cell has rearranged, moving an atom of Rh in MgRh₂O₄ by 1.4 Å, and another search could end elsewhere.", "Alone, the slab of MgRh₂O₄ has rearranged, moving an atom of O by 2.7 Å. Its bare levels are that slab's, and the work is measured against it."]}, "run_times": ["structure search with the learned potential PET-MAD and D3 (204 atoms): 650 s on 16 vCPUs (AMD EPYC).", "r²SCAN+rVV10 potentials and edges of a bulk crystal in our DFT code (14 atoms): 6 s on 16 vCPUs (AMD EPYC).", "HSE06 band edges of a bulk crystal in our DFT code (14 atoms): 12 s on 16 vCPUs (AMD EPYC).", "r²SCAN+rVV10 relaxation of a slab in our DFT code, 5 runs (50 to 204 atoms): 70 to 1,408 s each on 16 vCPUs (AMD EPYC, Intel Xeon).", "r²SCAN+rVV10 single point of a slab in our DFT code, 2 runs (204 atoms): 241 to 503 s each on 60 vCPUs (AMD EPYC, Intel Xeon).", "r²SCAN+rVV10 single point of a slab in our DFT code, 3 runs (50 to 154 atoms): 64 to 428 s each on 16 vCPUs (Intel Xeon)."]}